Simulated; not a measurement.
{"material": "Pm-3m FeNi₃(100) on Fd-3m MgSc₂S₄(100)", "family": "metals on semiconductors and insulators", "design": {"substrate": "MgSc2S4", "film": "FeNi3", "fit": 1}, "method": "One abrupt interface between two stoichiometric slabs in vacuum, at 0 K, with the film strained to the substrate. Indices are on the axes of each space group's standard setting. Each crystal was relaxed beforehand in r²SCAN+rVV10 in VASP. The learned potential PET-MAD ranked its faces and endings, and with D3 chose the arrangement, and but for magnetic metals and some other magnets set the film's thinning and inner displacements and each slab's far face, which DFT holds as they are. r²SCAN+rVV10 in our DFT code (PAW, 480 eV, dipole correction) relaxed up to 6 Å on each side of the interface, and the same atoms of each slab alone, for up to three pairs of endings. The values are those of the pair with the highest work of separation less the cost of its two cuts, which is the potential's less what the bare slabs gain in DFT. Band edges are those of the unstrained bulk crystals in HSE06, plus any spin–orbit shift from r²SCAN in VASP, lined up by the atoms' potentials in each slab's middle, and followed to the interface along any field there.", "check_against_measurements": {"summary": "The barriers were compared with published measurements on 249 pairs, whatever face was measured and with a pair's two barriers related by its measured gap, and were 0.45 eV off for electrons and 0.53 for holes (root mean square), with the largest misses on wide gaps. Their differences between two substrates under one metal beat predicting none, though for electrons only narrowly without the gaps of over 5 eV, but those between two metals on one substrate didn't: they were 0.44 eV off against 0.38, though 70% of those measured at 0.2 eV or more had the right sign. The works were compared with those of 62 pairs, mostly from liquid drops on ceramics or glass and then raised by 28% (the median by which the solid metals' calculated surface energies exceed their liquids' measured surface tensions), and were 0.76 J/m² too high on average, most of all on nitrides, SiC and diamond, and their differences were worse than predicting none (1.04 against 0.54 J/m²). The dipole is unchecked. Where two metals' barriers were calculated to differ by 0.65 eV or more, the measured difference was typically a third of that, so a ranking of metals is the calculation's, and may not hold in real contacts. The 25 electron barriers that were calculated at 0.6 eV or less, with 1.5 eV or more for holes, were 0.5 eV too low on average. About a fifth of the library was added after this comparison: most of its magnets, ordered alloys and semimetals, every crystal of over 24 atoms, and those with Pr, Nd or a noble gas. Eleven electron barriers with those metals, seven of them Cr's, were then 0.77 eV off, or 0.43 without Cr on BN, which was 2.2 eV too low. Three more were stopped unfinished.", "properties": {"electron barrier": {"bar": "missed, with an error in a change of substrate of 0.63 eV, against a bar of 0.40 and 1.31 for predicting no change", "least_change_taken_as_resolved": "0.65 eV"}, "hole barrier": {"bar": "missed, with an error in a change of substrate of 0.80 eV, against a bar of 0.40 and 1.71 for predicting no change", "least_change_taken_as_resolved": "0.8 eV"}}, "failed": {"a barrier's change between two metals on one substrate": "an error of 0.44 eV, against a bar of 0.40 and 0.38 for predicting no change", "work of separation": "an error in a change of 1.04 J/m², against a bar of 0.45 and 0.54 for predicting no change"}}, "known_limit": "Against measurements of liquid metals on crystals with a gap, this method's works of separation did worse than predicting no change. They are those of ideal, clean faces, and can be many times the measured ones, above all on diamond, SiC and nitrides. Our DFT code often warns that a k-mesh, which is shifted off Γ, lacks the crystal's symmetry. For 107 bulk crystals with that warning, the HSE06 gaps were within 0.1 eV of VASP's. Its effect on the slabs is untested.", "warnings": ["Nothing tests how far the two crystals would react in time, or whether this interface could be grown. Other faces, endings or oxygen contents can give very different values."], "caution": "Some of these results are doubtful; see the notes after them.", "substrate": {"formula": "MgSc2S4", "space_group": "Fd-3m", "lattice_lengths_A": [10.634, 10.634, 10.634], "face": "(100)", "cells_in_the_ending": 1, "outer_planes_before_relaxing": "ScS₂, Mg at 1.4 Å, Sc₂S₄ at 2.7 Å (the cut goes through a plane of Sc₂S₄, and leaves it partly filled, with ScS₂)", "on_the_relaxed_bare_face": "each element's outermost atom lies at a depth of 0.0 Å for S, 1.3 Å for Sc and 1.5 Å for Mg", "hse06_gap_eV": 2.61, "r2scan_rvv10_gap_without_spin_orbit_coupling_eV": 1.96, "spin_orbit_coupling_included": false, "bare_ionisation_energy_eV": 7.74, "bare_electron_affinity_eV": 5.13}, "film": {"formula": "FeNi3", "space_group": "Pm-3m", "lattice_lengths_A": [3.505, 3.505, 3.505], "face": "(100)", "cells_in_the_ending": 1, "outer_planes_before_relaxing": "Ni₂, FeNi at 1.8 Å", "on_the_relaxed_bare_face": "each element's outermost atom lies at a depth of 0.0 Å for Ni and 1.7 Å for Fe", "note": "The lattice lengths are the unstrained crystal's, and the bare levels the strained film's.", "bare_work_function_eV": 4.94}, "fit": "5 cells of FeNi₃(100) on 1 of MgSc₂S₄(100), with [02-1] along [011], in 56.5 Å² and 129 atoms; the film is strained by −4.0% and −4.0% in the plane and +4.5% along its normal", "values": {"electron_barrier_eV": 0.26, "hole_barrier_eV": 2.35, "work_of_separation_J_per_m2": 1.9, "shortest_distance_across_A": 2.18, "interface_dipole_eV": -0.45}, "standard_errors": {"work_of_separation_J_per_m2": 0.14, "electron_barrier_eV": 0.21, "hole_barrier_eV": 0.21, "interface_dipole_eV": 0.21, "shortest_distance_across_A": 0.03}, "definitions": {"electron_barrier_eV": "The substrate's conduction edge less the Fermi level.", "hole_barrier_eV": "The Fermi level less the substrate's valence edge.", "work_of_separation_J_per_m2": "The energy to part the interface into two relaxed slabs, with the film still strained.", "shortest_distance_across_A": "The shortest distance between an atom of the substrate and one of the film.", "interface_dipole_eV": "How far joining raises the film's levels against the substrate's, from where a common vacuum level puts them.", "standard_errors": "Rough allowances for tied endings, a field in a slab, charge in r²SCAN's bands or a semimetal's gap on the k-mesh. They aren't statistical, and leave out the method's own error."}, "search": ["the learned potential PET-MAD, with D3's dispersion, relaxed 32 placings of 2 pairs of endings, and has a work of separation of 1.99 J/m² for this one", "MgSc₂S₄ ends, before relaxing and in one cell of its face, in ScS₂, Mg at 1.4 Å, Sc₂S₄ at 2.7 Å (the cut goes through a plane of Sc₂S₄, and leaves it partly filled, with ScS₂)", "FeNi₃ ends, before relaxing and in one cell of its face, in Ni₂, FeNi at 1.8 Å", "the potential has no spin, and was given Cr in place of Fe", "in the search, ferromagnetic FeNi₃ kept its bulk's structure throughout"], "other_endings": ["in the same DFT with FeNi₃ ending in FeNi, Ni₂ at 1.8 Å, which ranks 0.24 J/m² behind: electron barrier 0.17 eV, hole barrier 2.44 eV, dipole −0.33 eV and work of separation 1.62 J/m², with a bare work function of 4.98 eV for FeNi₃ and Ni–S nearest across (its joined cell's furthest atom, of Sc, moved 2.00 Å; less sure, for charge in r²SCAN's own bands, a rearranged joined cell, a rearranged bare slab and the start of a reaction or of mixing)", "another pair of endings ties with the first, in this ranking or in the potential's alone, so its values could have come first"], "bonding": "shortest distance across 2.18 Å (Ni–S, the film's atom first); contacts within 1.17 times their covalent radii and 0.7 Å of both atoms' shortest: Ni–S 14.1 per nm² at 2.18–2.27 Å, Ni–Sc 7.1 per nm² at 2.58–2.74 Å, Ni–Mg 3.5 per nm² at 2.63–2.84 Å", "structure": {"cell_A": [[7.52, 0.0, 0.0], [0.0, 7.52, 0.0], [0.0, 0.0, 46.08]], "symbols": "S Sc S Mg S S Sc Sc S S Mg S S Sc Sc S S Mg S S Sc Sc S S Mg S S Sc Sc S S Mg S S Sc Sc S S Mg S S Sc Sc S S Mg S Sc S Fe Ni Ni Ni Fe Ni Ni Ni Fe Ni Ni Ni Fe Ni Ni Ni Fe Ni Ni Ni Fe Ni Ni Ni Fe Ni Ni Ni Fe Ni Ni Ni Fe Ni Ni Ni Fe Ni Ni Ni Fe Ni Ni Ni Fe Ni Ni Ni Fe Ni Ni Ni Fe Ni Ni Ni Fe Ni Ni Ni Fe Ni Ni Ni Fe Ni Ni Ni Fe Ni Ni Ni Fe Ni Ni Ni Fe Ni Ni Ni", "substrate_atoms": 49, "positions_from_the_learned_potential_A": [[5.63, 0.38, 6.54], [3.73, 0.36, 7.83], [1.78, 1.71, 7.27], [7.42, 0.27, 8.05], [3.67, 5.58, 9.21], [3.92, 1.96, 9.78], [1.82, 3.39, 9.31], [5.59, 3.92, 9.78], [7.28, 2.04, 9.78], [0.04, 5.49, 9.46], [3.81, 7.32, 11.03], [5.8, 3.9, 12.23], [1.83, 3.77, 12.0], [0.12, 5.68, 12.15], [0.02, 1.95, 12.25], [1.79, 0.05, 12.3], [5.83, 7.51, 12.32], [3.76, 3.76, 13.54], [-0.0, 1.77, 14.79], [-0.0, 5.75, 14.79], [5.64, -0.0, 14.87], [1.88, -0.0, 14.87], [3.76, 5.75, 14.95], [3.76, 1.77, 14.95], [-0.0, 3.76, 16.2], [1.99, -0.0, 17.45], [5.53, -0.0, 17.45], [3.76, 1.88, 17.53], [3.76, 5.64, 17.53], [5.53, 3.76, 17.61], [1.99, 3.76, 17.61], [0.0, 0.0, 18.86], [3.75, 5.5, 20.11], [3.76, 2.03, 20.09], [1.88, 3.76, 20.18], [5.63, 3.78, 20.16], [7.5, 1.98, 20.31], [7.52, 5.52, 20.25], [3.8, 0.03, 21.38], [5.77, 3.76, 22.79], [1.74, 3.72, 22.8], [7.51, 5.63, 22.78], [7.47, 1.85, 22.78], [1.79, 0.02, 22.86], [5.66, 7.44, 23.02], [3.78, 4.05, 24.22], [0.34, 5.65, 25.38], [3.55, 7.18, 24.66], [4.11, 1.92, 25.27], [2.61, 4.9, 39.54], [1.86, 2.64, 39.54], [3.36, 3.4, 37.71], [1.11, 4.15, 37.71], [2.61, 4.9, 35.88], [1.86, 2.64, 35.88], [3.36, 3.4, 34.05], [1.11, 4.15, 34.05], [2.61, 4.9, 32.22], [1.86, 2.64, 32.22], [3.36, 3.4, 30.39], [1.11, 4.15, 30.39], [2.61, 4.9, 28.56], [1.86, 2.64, 28.56], [3.36, 3.4, 26.73], [1.11, 4.15, 26.73], [4.11, 1.89, 39.54], [3.36, 7.15, 39.54], [4.87, 0.39, 37.71], [2.61, 1.14, 37.71], [4.11, 1.89, 35.88], [3.36, 7.15, 35.88], [4.87, 0.39, 34.05], [2.61, 1.14, 34.05], [4.11, 1.89, 32.22], [3.36, 7.15, 32.22], [4.87, 0.39, 30.39], [2.61, 1.14, 30.39], [4.11, 1.89, 28.56], [3.36, 7.15, 28.56], [4.87, 0.39, 26.73], [2.61, 1.14, 26.73], [7.12, 3.4, 39.54], [6.37, 1.14, 39.54], [0.36, 1.89, 37.71], [5.62, 2.64, 37.71], [7.12, 3.4, 35.88], [6.37, 1.14, 35.88], [0.36, 1.89, 34.05], [5.62, 2.64, 34.05], [7.12, 3.4, 32.22], [6.37, 1.14, 32.22], [0.36, 1.89, 30.39], [5.62, 2.64, 30.39], [7.12, 3.4, 28.56], [6.37, 1.14, 28.56], [0.36, 1.89, 26.73], [5.62, 2.64, 26.73], [1.11, 0.39, 39.54], [0.36, 5.65, 39.54], [1.86, 6.4, 37.71], [7.12, 7.15, 37.71], [1.11, 0.39, 35.88], [0.36, 5.65, 35.88], [1.86, 6.4, 34.05], [7.12, 7.15, 34.05], [1.11, 0.39, 32.22], [0.36, 5.65, 32.22], [1.86, 6.4, 30.39], [7.12, 7.15, 30.39], [1.11, 0.39, 28.56], [0.36, 5.65, 28.56], [1.86, 6.4, 26.73], [7.12, 7.15, 26.73], [5.62, 6.4, 39.54], [4.87, 4.15, 39.54], [6.37, 4.9, 37.71], [4.11, 5.65, 37.71], [5.62, 6.4, 35.88], [4.87, 4.15, 35.88], [6.37, 4.9, 34.05], [4.11, 5.65, 34.05], [5.62, 6.4, 32.22], [4.87, 4.15, 32.22], [6.37, 4.9, 30.39], [4.11, 5.65, 30.39], [5.62, 6.4, 28.56], [4.87, 4.15, 28.56], [6.37, 4.9, 26.73], [4.11, 5.65, 26.73]], "relaxed_positions_A": [[5.63, 0.38, 6.54], [3.73, 0.36, 7.83], [1.78, 1.71, 7.27], [7.42, 0.27, 8.05], [3.67, 5.58, 9.21], [3.92, 1.96, 9.78], [1.82, 3.39, 9.31], [5.59, 3.92, 9.78], [7.28, 2.04, 9.78], [0.04, 5.49, 9.46], [3.81, 7.32, 11.03], [5.8, 3.9, 12.23], [1.83, 3.77, 12.0], [0.12, 5.68, 12.15], [0.02, 1.95, 12.25], [1.79, 0.05, 12.3], [5.83, 7.51, 12.32], [3.76, 3.76, 13.54], [0.0, 1.77, 14.79], [0.0, 5.75, 14.79], [5.64, 0.0, 14.87], [1.88, 0.0, 14.87], [3.76, 5.75, 14.95], [3.76, 1.77, 14.95], [0.0, 3.76, 16.2], [1.99, 0.0, 17.45], [5.53, 0.0, 17.45], [3.76, 1.88, 17.53], [3.76, 5.64, 17.53], [5.53, 3.76, 17.61], [1.99, 3.76, 17.61], [0.0, 0.0, 18.86], [3.75, 5.51, 20.1], [3.76, 2.04, 20.07], [1.87, 3.77, 20.21], [5.64, 3.78, 20.19], [7.5, 1.98, 20.29], [7.52, 5.52, 20.25], [3.81, 0.04, 21.38], [5.76, 3.74, 22.77], [1.76, 3.72, 22.79], [7.51, 5.63, 22.83], [7.48, 1.85, 22.79], [1.79, 0.01, 22.81], [5.67, 7.46, 22.99], [3.79, 4.08, 24.29], [0.32, 5.64, 25.37], [3.53, 7.2, 24.67], [4.13, 1.92, 25.34], [2.61, 4.9, 39.53], [1.86, 2.64, 39.53], [3.36, 3.39, 37.7], [1.11, 4.15, 37.7], [2.61, 4.9, 35.87], [1.86, 2.64, 35.87], [3.36, 3.39, 34.04], [1.11, 4.15, 34.04], [2.61, 4.9, 32.21], [1.86, 2.64, 32.21], [3.36, 3.4, 30.39], [1.1, 4.15, 30.39], [2.61, 4.9, 28.52], [1.86, 2.65, 28.59], [3.37, 3.42, 26.8], [1.09, 4.1, 26.74], [4.11, 1.89, 39.53], [3.36, 7.15, 39.53], [4.87, 0.39, 37.7], [2.61, 1.14, 37.7], [4.11, 1.89, 35.87], [3.36, 7.15, 35.87], [4.87, 0.39, 34.04], [2.61, 1.14, 34.04], [4.11, 1.89, 32.21], [3.36, 7.15, 32.21], [4.87, 0.38, 30.38], [2.61, 1.13, 30.39], [4.12, 1.89, 28.58], [3.35, 7.14, 28.55], [4.88, 0.37, 26.81], [2.59, 1.15, 26.76], [7.12, 3.39, 39.53], [6.37, 1.14, 39.53], [0.35, 1.89, 37.7], [5.62, 2.64, 37.7], [7.12, 3.39, 35.87], [6.37, 1.14, 35.87], [0.35, 1.89, 34.04], [5.62, 2.64, 34.04], [7.12, 3.39, 32.21], [6.37, 1.14, 32.21], [0.36, 1.89, 30.39], [5.62, 2.64, 30.4], [7.12, 3.4, 28.53], [6.38, 1.13, 28.6], [0.36, 1.88, 26.82], [5.65, 2.63, 26.77], [1.11, 0.39, 39.53], [0.35, 5.65, 39.53], [1.86, 6.4, 37.7], [7.12, 7.15, 37.7], [1.11, 0.39, 35.87], [0.35, 5.65, 35.87], [1.86, 6.4, 34.04], [7.12, 7.15, 34.04], [1.11, 0.39, 32.21], [0.35, 5.65, 32.21], [1.86, 6.4, 30.38], [7.12, 7.15, 30.38], [1.11, 0.38, 28.53], [0.35, 5.65, 28.58], [1.88, 6.4, 26.7], [7.12, 7.2, 26.74], [5.62, 6.4, 39.53], [4.87, 4.15, 39.53], [6.37, 4.9, 37.7], [4.11, 5.65, 37.7], [5.62, 6.4, 35.87], [4.87, 4.15, 35.87], [6.37, 4.9, 34.04], [4.11, 5.65, 34.04], [5.62, 6.4, 32.21], [4.87, 4.15, 32.21], [6.36, 4.9, 30.39], [4.11, 5.65, 30.38], [5.61, 6.39, 28.52], [4.87, 4.15, 28.57], [6.31, 4.9, 26.72], [4.1, 5.64, 26.64]], "largest_force_eV_per_A": 0.039}, "notes_on_the_results": {"warnings": ["MgSc₂S₄'s bare levels, and so the dipole, are those of its partly filled plane, and may be far from a real surface's. So may the line-up, where the crystals hardly bond.", "The Fermi level has reached r²SCAN's own conduction band, whose carriers hold it back, so the barriers are less sure. The edges are read just behind the relaxed atoms.", "The joined cell has rearranged, moving an atom of Sc in MgSc₂S₄ by 1.9 Å, and another search could end elsewhere.", "The crystals have begun to react or mix, and the values include that. These atoms have lost at least half of their shortest bonds to their own crystal, and are bonded to the other: 1 S of MgSc₂S₄ (from Sc to Ni).", "Alone, the slab of MgSc₂S₄ has rearranged, moving an atom of S by 2.1 Å. Its bare levels are that slab's, and the work is measured against it."]}, "run_times": ["structure search with the learned potential PET-MAD and D3 (129 atoms): 259 s on 16 vCPUs (AMD EPYC).", "r²SCAN+rVV10 potentials and edges of a bulk crystal in our DFT code (14 atoms): 10 s on 16 vCPUs (AMD EPYC).", "HSE06 band edges of a bulk crystal in our DFT code (14 atoms): 12 s on 16 vCPUs (AMD EPYC).", "r²SCAN+rVV10 relaxation of a slab in our DFT code, 5 runs (49 to 129 atoms): 28 to 856 s each on 16 vCPUs (AMD EPYC).", "r²SCAN+rVV10 single point of a slab in our DFT code, 2 runs (129 atoms): 520 to 741 s each on 60 vCPUs (AMD EPYC).", "r²SCAN+rVV10 single point of a slab in our DFT code, 3 runs (49 to 80 atoms): 26 to 393 s each on 16 vCPUs (AMD EPYC, Intel Xeon)."]}